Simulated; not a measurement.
{"series": "W clusters on W(110)", "what_changes": "the number of atoms", "about": "These values are gathered from the members' own records, and the series may have further members that aren't given here. A pair of members is compared in the methods that have both. The methods disagree on it if two put it in opposite orders, each by more than any stated margin, and it's otherwise too close to tell if one is within that margin. Signs are counted likewise. A percentage is null where the mean size is within the margin. Agreement between methods doesn't show that they're right.", "quantities": [{"quantity": "binding of the last atom, against a lone adatom, in eV", "methods_and_checks": ["Slab DFT in our DFT code, on the lowest flat and heaped clusters that a search with learned potentials and DFT found. Each semilocal method relaxed those, and any hybrid's or VASP's values are single points. A positive binding is a gain. One that breaks or much stretches a bond of the slab counts as reacted, and is used only where no other was found, or where most clusters react. A cluster is heaped if an atom sits on top of others, or stands over 1.2 Å above one and clearly further from the slab, so an upright one counts. Any other is called flat, and can be tilted, puckered or even three-dimensional. Either may be a saddle. This method missed our own marks against measurements. In r²SCAN+rVV10, dimers' binding on metals had a median error of 47% (0.09 eV; always guessing the measured median gives 34%), too strong in 6 of 14, with the right sign in 10 of 11 changes over 0.1 eV. Lone atoms' binding, nearly all on metals, had a median error of 26% (0.53 eV; always guessing the measured median gives 15%), too strong in 21 of 26, with the right sign in 48 of 62 changes over 0.1 eV. Whether the flat cluster of six is the lower gave the observed wetting in 50 of 59 pairs, and wrongly said 'wets' in 9 and 'does not wet' in 0, while guessing that metals alone are wetted gets 50. No nitride, silica or passivated face was among these. The search can miss a form's lowest cluster, and the slab, its mesh or a sheet's cell can be too small. A search of twice the effort from another seed, on 25 random pairs whose surface mostly stays intact, ended over 0.1 eV lower for 8 of 129 structures and as much higher for 1 (by at most 1.2 eV, or 11% of that one's binding against free atoms). It found 6 forms that the first hadn't, and missed 3. With a denser mesh (and a metal one layer thicker) or a wider sheet, the binding per atom of 12 clusters of four against free atoms moved by at most 0.09 eV (2%). Heaped less flat moved by at most 0.11 eV (10% of its mean size), but for one case whose new search missed the lowest heap, by 2.0 eV."], "members": [{"member": "2 atoms", "r²SCAN+rVV10": 0.23, "RPBE": 0.2, "PBEsol": 0.35}, {"member": "3 atoms", "r²SCAN+rVV10": 0.45, "RPBE": 0.39, "PBEsol": 0.54}, {"member": "4 atoms", "r²SCAN+rVV10": 1.05, "RPBE": 0.83, "PBEsol": 1.11}, {"member": "5 atoms", "r²SCAN+rVV10": 0.42, "RPBE": 0.38, "PBEsol": 0.53}, {"member": "6 atoms", "r²SCAN+rVV10": 1.06, "RPBE": 0.89, "PBEsol": 1.19}], "agreement": {"margin": 0.05, "all methods": {"on_each_member's_sign": {"agree": 5, "disagree": 0}, "on_each_pair's_order": {"agree": 8, "disagree": 0, "too_close_to_tell": 2}}, "RPBE against r²SCAN+rVV10": {"on_each_member's_sign": {"agree": 5, "disagree": 0}, "on_each_pair's_order": {"agree": 8, "disagree": 0, "too_close_to_tell": 2}, "mean_difference": -0.104, "mean_absolute_difference_as_percent_of_the_mean_size": 16.2, "mean_absolute_difference_in_changes_between_members_as_percent_of_their_mean_size": 22.3}, "PBEsol against r²SCAN+rVV10": {"on_each_member's_sign": {"agree": 5, "disagree": 0}, "on_each_pair's_order": {"agree": 8, "disagree": 0, "too_close_to_tell": 2}, "mean_difference": 0.102, "mean_absolute_difference_as_percent_of_the_mean_size": 15.9, "mean_absolute_difference_in_changes_between_members_as_percent_of_their_mean_size": 7.4}}}, {"quantity": "energy per atom over the bulk metal, in eV", "methods_and_checks": ["Slab DFT in our DFT code, on the lowest flat and heaped clusters that a search with learned potentials and DFT found. Each semilocal method relaxed those, and any hybrid's or VASP's values are single points. A positive binding is a gain. One that breaks or much stretches a bond of the slab counts as reacted, and is used only where no other was found, or where most clusters react. A cluster is heaped if an atom sits on top of others, or stands over 1.2 Å above one and clearly further from the slab, so an upright one counts. Any other is called flat, and can be tilted, puckered or even three-dimensional. Either may be a saddle. This method missed our own marks against measurements. In r²SCAN+rVV10, dimers' binding on metals had a median error of 47% (0.09 eV; always guessing the measured median gives 34%), too strong in 6 of 14, with the right sign in 10 of 11 changes over 0.1 eV. Lone atoms' binding, nearly all on metals, had a median error of 26% (0.53 eV; always guessing the measured median gives 15%), too strong in 21 of 26, with the right sign in 48 of 62 changes over 0.1 eV. Whether the flat cluster of six is the lower gave the observed wetting in 50 of 59 pairs, and wrongly said 'wets' in 9 and 'does not wet' in 0, while guessing that metals alone are wetted gets 50. No nitride, silica or passivated face was among these. The search can miss a form's lowest cluster, and the slab, its mesh or a sheet's cell can be too small. A search of twice the effort from another seed, on 25 random pairs whose surface mostly stays intact, ended over 0.1 eV lower for 8 of 129 structures and as much higher for 1 (by at most 1.2 eV, or 11% of that one's binding against free atoms). It found 6 forms that the first hadn't, and missed 3. With a denser mesh (and a metal one layer thicker) or a wider sheet, the binding per atom of 12 clusters of four against free atoms moved by at most 0.09 eV (2%). Heaped less flat moved by at most 0.11 eV (10% of its mean size), but for one case whose new search missed the lowest heap, by 2.0 eV."], "members": [{"member": "2 atoms", "r²SCAN+rVV10": 1.34, "RPBE": 1.12, "PBEsol": 1.34}, {"member": "3 atoms", "r²SCAN+rVV10": 1.23, "RPBE": 1.03, "PBEsol": 1.22}, {"member": "4 atoms", "r²SCAN+rVV10": 1.02, "RPBE": 0.87, "PBEsol": 1.01}, {"member": "5 atoms", "r²SCAN+rVV10": 1.02, "RPBE": 0.87, "PBEsol": 1.01}, {"member": "6 atoms", "r²SCAN+rVV10": 0.92, "RPBE": 0.78, "PBEsol": 0.9}], "agreement": {"margin": 0.04, "all methods": {"on_each_member's_sign": {"agree": 5, "disagree": 0}, "on_each_pair's_order": {"agree": 9, "disagree": 0, "too_close_to_tell": 1}}, "RPBE against r²SCAN+rVV10": {"on_each_member's_sign": {"agree": 5, "disagree": 0}, "on_each_pair's_order": {"agree": 9, "disagree": 0, "too_close_to_tell": 1}, "mean_difference": -0.172, "mean_absolute_difference_as_percent_of_the_mean_size": 15.6, "mean_absolute_difference_in_changes_between_members_as_percent_of_their_mean_size": 20.0}, "PBEsol against r²SCAN+rVV10": {"on_each_member's_sign": {"agree": 5, "disagree": 0}, "on_each_pair's_order": {"agree": 9, "disagree": 0, "too_close_to_tell": 1}, "mean_difference": -0.01, "mean_absolute_difference_as_percent_of_the_mean_size": 0.9, "mean_absolute_difference_in_changes_between_members_as_percent_of_their_mean_size": 3.8}}}, {"quantity": "heaped less flat, for the whole cluster (positive if flat is lower), in eV", "methods_and_checks": ["Slab DFT in our DFT code, on the lowest flat and heaped clusters that a search with learned potentials and DFT found. Each semilocal method relaxed those, and any hybrid's or VASP's values are single points. A positive binding is a gain. One that breaks or much stretches a bond of the slab counts as reacted, and is used only where no other was found, or where most clusters react. A cluster is heaped if an atom sits on top of others, or stands over 1.2 Å above one and clearly further from the slab, so an upright one counts. Any other is called flat, and can be tilted, puckered or even three-dimensional. Either may be a saddle. This method missed our own marks against measurements. In r²SCAN+rVV10, dimers' binding on metals had a median error of 47% (0.09 eV; always guessing the measured median gives 34%), too strong in 6 of 14, with the right sign in 10 of 11 changes over 0.1 eV. Lone atoms' binding, nearly all on metals, had a median error of 26% (0.53 eV; always guessing the measured median gives 15%), too strong in 21 of 26, with the right sign in 48 of 62 changes over 0.1 eV. Whether the flat cluster of six is the lower gave the observed wetting in 50 of 59 pairs, and wrongly said 'wets' in 9 and 'does not wet' in 0, while guessing that metals alone are wetted gets 50. No nitride, silica or passivated face was among these. The search can miss a form's lowest cluster, and the slab, its mesh or a sheet's cell can be too small. A search of twice the effort from another seed, on 25 random pairs whose surface mostly stays intact, ended over 0.1 eV lower for 8 of 129 structures and as much higher for 1 (by at most 1.2 eV, or 11% of that one's binding against free atoms). It found 6 forms that the first hadn't, and missed 3. With a denser mesh (and a metal one layer thicker) or a wider sheet, the binding per atom of 12 clusters of four against free atoms moved by at most 0.09 eV (2%). Heaped less flat moved by at most 0.11 eV (10% of its mean size), but for one case whose new search missed the lowest heap, by 2.0 eV."], "members": [{"member": "4 atoms", "r²SCAN+rVV10": 2.75, "RPBE": 2.25, "PBEsol": 2.5}, {"member": "5 atoms", "r²SCAN+rVV10": 1.8, "RPBE": 1.52, "PBEsol": 1.7}, {"member": "6 atoms", "r²SCAN+rVV10": 2.07, "RPBE": 1.69, "PBEsol": 2.03}], "agreement": {"margin": 0.05, "all methods": {"on_each_member's_sign": {"agree": 3, "disagree": 0}, "on_each_pair's_order": {"agree": 3, "disagree": 0}}, "RPBE against r²SCAN+rVV10": {"on_each_member's_sign": {"agree": 3, "disagree": 0}, "on_each_pair's_order": {"agree": 3, "disagree": 0}, "mean_difference": -0.387, "mean_absolute_difference_as_percent_of_the_mean_size": 17.5, "mean_absolute_difference_in_changes_between_members_as_percent_of_their_mean_size": 23.2}, "PBEsol against r²SCAN+rVV10": {"on_each_member's_sign": {"agree": 3, "disagree": 0}, "on_each_pair's_order": {"agree": 3, "disagree": 0}, "mean_difference": -0.13, "mean_absolute_difference_as_percent_of_the_mean_size": 5.9, "mean_absolute_difference_in_changes_between_members_as_percent_of_their_mean_size": 22.1}}}]}